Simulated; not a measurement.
{"series": "Wet etching by HF₂⁻, with 3 further water molecules: Ge–GeH₃, with GeH₃ or OGeH₃ on the centre", "what_changes": "the number of OGeH₃ groups on the centre", "about": "These values are gathered from the members' own records, and the series may have further members that aren't given here. A pair of members is compared in the methods that have both. The methods disagree on it if two put it in opposite orders, each by more than any stated margin, and it's otherwise too close to tell if one is within that margin. Signs are counted likewise. A percentage is null where the mean size is within the margin. Agreement between methods doesn't show that they're right.", "quantities": [{"quantity": "the free-energy barrier at 25 °C, in kJ/mol, as the largest rise from the separate reactants, their complex or an intermediate", "methods_and_checks": ["Each cluster is a free molecule, whose name gives the bond that breaks after a dash, or as atoms 1 and 2 of its SMILES, and one step's rate isn't a film's etch rate. The functionals' values are def2-TZVPD single points by PySCF 2.15.1, in SMD water unless another continuum is named, on B3LYP-D4's structures, which a learned potential proposed, and with B3LYP-D4's vibrations. Any CCSD(T) is Psi4 1.11's DLPNO, with MP2's correction to the basis limit and ωB97M-V's solvation. The separate reactants are the cluster alone, and the etchant with its waters, each at 1 mol/L but for water, which is pure. Every method's barrier is along the path whose top is the lowest found by ωB97M-V, though it may start from a minimum beside that path, and every method's highest free energy is on that same path, which needn't be the lowest by the other methods. These calculations missed their check against measurements. ωB97M-V's barriers are 13 kJ/mol (17%) off on average for molecules in water, and order 49 of 53 clearly different pairs rightly, but its differences are about as far off as the measured ones are large. Against films' etch rates it's 27 kJ/mol (30%) off for Si, Ge and their compounds, and 44 (54%) too low for metals' oxides. It orders only 24 of 35 clear pairs of films rightly, and wrongly makes nitride faster than silica in dilute HF, and Ge slower than Si in H₂O₂."], "members": [{"member": "Ge(GeH₃)₃–GeH₃", "note": "Direct.", "ωB97M-V": 179.4, "PBE0-D3(BJ)": 182.6, "r²SCAN-D4": 175.5, "LC-ωPBE-D3(BJ)": 199.8, "ωB97M-V in C-PCM": 187.7}, {"member": "Ge(OGeH₃)(GeH₃)₂–GeH₃", "note": "Direct.", "ωB97M-V": 132.5, "PBE0-D3(BJ)": 134.7, "r²SCAN-D4": 125.6, "LC-ωPBE-D3(BJ)": 150.8, "ωB97M-V in C-PCM": 142.5}, {"member": "Ge(OGeH₃)₂(GeH₃)–GeH₃", "note": "Direct.", "ωB97M-V": 124.7, "PBE0-D3(BJ)": 132.3, "r²SCAN-D4": 118.4, "LC-ωPBE-D3(BJ)": 150.9, "ωB97M-V in C-PCM": 119.1}, {"member": "Ge(OGeH₃)₃–GeH₃", "note": "Associative. Its record lists a doubt.", "ωB97M-V": 148.7, "PBE0-D3(BJ)": 153.0, "r²SCAN-D4": 145.7, "LC-ωPBE-D3(BJ)": 170.3, "ωB97M-V in C-PCM": 152.4}], "agreement": {"margin": 4.0, "all methods": {"on_each_member's_sign": {"agree": 4, "disagree": 0}, "on_each_pair's_order": {"agree": 5, "disagree": 0, "too_close_to_tell": 1}}, "PBE0-D3(BJ) against ωB97M-V": {"on_each_member's_sign": {"agree": 4, "disagree": 0}, "on_each_pair's_order": {"agree": 5, "disagree": 0, "too_close_to_tell": 1}, "mean_difference": 4.32, "mean_absolute_difference_as_percent_of_the_mean_size": 3.0, "mean_absolute_difference_in_changes_between_members_as_percent_of_their_mean_size": 9.6}, "r²SCAN-D4 against ωB97M-V": {"on_each_member's_sign": {"agree": 4, "disagree": 0}, "on_each_pair's_order": {"agree": 6, "disagree": 0}, "mean_difference": -5.03, "mean_absolute_difference_as_percent_of_the_mean_size": 3.4, "mean_absolute_difference_in_changes_between_members_as_percent_of_their_mean_size": 7.8}, "LC-ωPBE-D3(BJ) against ωB97M-V": {"on_each_member's_sign": {"agree": 4, "disagree": 0}, "on_each_pair's_order": {"agree": 5, "disagree": 0, "too_close_to_tell": 1}, "mean_difference": 21.6, "mean_absolute_difference_as_percent_of_the_mean_size": 14.8, "mean_absolute_difference_in_changes_between_members_as_percent_of_their_mean_size": 13.8}, "ωB97M-V in C-PCM against ωB97M-V": {"on_each_member's_sign": {"agree": 4, "disagree": 0}, "on_each_pair's_order": {"agree": 6, "disagree": 0}, "mean_difference": 4.1, "mean_absolute_difference_as_percent_of_the_mean_size": 4.7, "mean_absolute_difference_in_changes_between_members_as_percent_of_their_mean_size": 28.5}}}, {"quantity": "the path's highest free energy above the separate reactants at 25 °C, in kJ/mol", "methods_and_checks": ["Each cluster is a free molecule, whose name gives the bond that breaks after a dash, or as atoms 1 and 2 of its SMILES, and one step's rate isn't a film's etch rate. The functionals' values are def2-TZVPD single points by PySCF 2.15.1, in SMD water unless another continuum is named, on B3LYP-D4's structures, which a learned potential proposed, and with B3LYP-D4's vibrations. Any CCSD(T) is Psi4 1.11's DLPNO, with MP2's correction to the basis limit and ωB97M-V's solvation. The separate reactants are the cluster alone, and the etchant with its waters, each at 1 mol/L but for water, which is pure. Every method's barrier is along the path whose top is the lowest found by ωB97M-V, though it may start from a minimum beside that path, and every method's highest free energy is on that same path, which needn't be the lowest by the other methods. These calculations missed their check against measurements. ωB97M-V's barriers are 13 kJ/mol (17%) off on average for molecules in water, and order 49 of 53 clearly different pairs rightly, but its differences are about as far off as the measured ones are large. Against films' etch rates it's 27 kJ/mol (30%) off for Si, Ge and their compounds, and 44 (54%) too low for metals' oxides. It orders only 24 of 35 clear pairs of films rightly, and wrongly makes nitride faster than silica in dilute HF, and Ge slower than Si in H₂O₂."], "members": [{"member": "Ge(GeH₃)₃–GeH₃", "ωB97M-V": 179.4, "PBE0-D3(BJ)": 182.6, "r²SCAN-D4": 175.5, "LC-ωPBE-D3(BJ)": 199.8, "ωB97M-V in C-PCM": 187.7}, {"member": "Ge(OGeH₃)(GeH₃)₂–GeH₃", "ωB97M-V": 132.5, "PBE0-D3(BJ)": 134.7, "r²SCAN-D4": 125.6, "LC-ωPBE-D3(BJ)": 150.8, "ωB97M-V in C-PCM": 142.5}, {"member": "Ge(OGeH₃)₂(GeH₃)–GeH₃", "ωB97M-V": 124.7, "PBE0-D3(BJ)": 132.3, "r²SCAN-D4": 118.4, "LC-ωPBE-D3(BJ)": 150.9, "ωB97M-V in C-PCM": 119.1}, {"member": "Ge(OGeH₃)₃–GeH₃", "ωB97M-V": 148.7, "PBE0-D3(BJ)": 153.0, "r²SCAN-D4": 145.7, "LC-ωPBE-D3(BJ)": 170.3, "ωB97M-V in C-PCM": 152.4}], "agreement": {"margin": 4.0, "all methods": {"on_each_member's_sign": {"agree": 4, "disagree": 0}, "on_each_pair's_order": {"agree": 5, "disagree": 0, "too_close_to_tell": 1}}, "PBE0-D3(BJ) against ωB97M-V": {"on_each_member's_sign": {"agree": 4, "disagree": 0}, "on_each_pair's_order": {"agree": 5, "disagree": 0, "too_close_to_tell": 1}, "mean_difference": 4.32, "mean_absolute_difference_as_percent_of_the_mean_size": 3.0, "mean_absolute_difference_in_changes_between_members_as_percent_of_their_mean_size": 9.6}, "r²SCAN-D4 against ωB97M-V": {"on_each_member's_sign": {"agree": 4, "disagree": 0}, "on_each_pair's_order": {"agree": 6, "disagree": 0}, "mean_difference": -5.03, "mean_absolute_difference_as_percent_of_the_mean_size": 3.4, "mean_absolute_difference_in_changes_between_members_as_percent_of_their_mean_size": 7.8}, "LC-ωPBE-D3(BJ) against ωB97M-V": {"on_each_member's_sign": {"agree": 4, "disagree": 0}, "on_each_pair's_order": {"agree": 5, "disagree": 0, "too_close_to_tell": 1}, "mean_difference": 21.6, "mean_absolute_difference_as_percent_of_the_mean_size": 14.8, "mean_absolute_difference_in_changes_between_members_as_percent_of_their_mean_size": 13.8}, "ωB97M-V in C-PCM against ωB97M-V": {"on_each_member's_sign": {"agree": 4, "disagree": 0}, "on_each_pair's_order": {"agree": 6, "disagree": 0}, "mean_difference": 4.1, "mean_absolute_difference_as_percent_of_the_mean_size": 4.7, "mean_absolute_difference_in_changes_between_members_as_percent_of_their_mean_size": 28.5}}}]}